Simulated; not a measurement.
{"formula": "Y4Pt2Ga5", "space_group": "P2/m", "property": "Bader charges", "method": {"name": "r²SCAN, with Bader's analysis of the density", "program": "our DFT code", "known_error": "In our tests on over 100 crystals, our DFT code's and VASP's mean charges of an element differed by 0.01 e in the median, and by about 0.3 e at most, in perchlorates, where our DFT code's match a calculation with all the electrons."}, "notes": ["Sites are numbered by element in the order of the structure's list, and are given only where an element's atoms differ by 0.05 e or more.", "A Bader charge is not an oxidation state: in a salt it's usually smaller, and in an alloy it also counts how the atoms share the space.", "Our own script averages the atoms' charges, and gives any maximum of the density on a bond between two like atoms of a non-metal or metalloid to those atoms.", "Electrons between the atoms, as in an electride, count as an atom's unless the density has a maximum there.", "The values leave out spin–orbit coupling."], "values": {"mean_charges_e": {"Y": 1.65, "Pt": -1.62, "Ga": -0.67}, "charges_of_unlike_sites_e": {"Y1": 1.68, "Y2": 1.62}, "mean_basin_volumes_Å3": {"Y": 15.8, "Pt": 25.4, "Ga": 24.1}}, "structure": {"cell": {"a": 7.06, "b": 3.615, "c": 9.209, "beta": 94.05}, "sites": [["Y", "2m", 0.2501, 0, 0.5598], ["Y", "2m", 0.3219, 0, 0.1243], ["Pt", "2n", 0.4277, 0.5, 0.3549], ["Ga", "1b", 0, 0.5, 0], ["Ga", "2n", 0.0523, 0.5, 0.2992], ["Ga", "2n", 0.3078, 0.5, 0.8413]], "relaxed_in": "r²SCAN", "starting_structure": "a guess, made by putting other elements into a known structure and scaling its cell"}, "ground_state": {"method": "r²SCAN", "program": "our DFT code", "energy_above_hull_meV_per_atom": 170, "magnetic_order": "none"}, "run_times": {"this_property": ["Our DFT code, r²SCAN single point with Bader charges (11 atoms, 378 k-points): 18 s on 16 vCPUs (AMD EPYC)."]}}